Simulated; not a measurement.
{"series": "Single impacts of Ar on bare Si(100), with buckled dimers (p(2×2)), after adding 10.2 Cl per nm², along the normal, aimed at a point 0.1 Å from the highest Si atom", "what_changes": "the impact's energy", "about": "These values are gathered from the members' own records, and the series may have further members that aren't given here. A pair of members is compared in the methods that have both. The methods disagree on it if two put it in opposite orders, each by more than any stated margin, and it's otherwise too close to tell if one is within that margin. Signs are counted likewise. A percentage is null where the mean size is within the margin. Agreement between methods doesn't show that they're right.", "quantities": [{"quantity": "the share of its energy that the projectile takes away, in %", "methods_and_checks": ["Each value is from one trajectory of a neutral atom into a slab at rest, by Born–Oppenheimer dynamics in VASP in the functional that is named. It hasn't been checked against measurements. The periodic cells are small, which can change what leaves and the damage. Such cells were tested against much larger ones with Ar, on a learned potential. Where either cell lost an atom off its top, both lost as many in about 70%. The counts of broken bonds differed by 28% of their mean. Bonds are judged by distance."], "members": [{"member": "15 eV", "note": "In r²SCAN: The Ar is reflected, and keeps 1.52 eV (10.1% of its energy). Knocked off the top: SiCl₃. Once relaxed, the slab's remaining atoms are within 0.3 Å of their places, and no bond between them is broken or new.", "r²SCAN": 10.1}, {"member": "25 eV", "note": "In r²SCAN: The Ar is reflected, and keeps 1.42 eV (5.7% of its energy). Knocked off the top: SiCl₂. Once relaxed, atoms of the slab that have moved by over 1 Å: 1 Cl (it began 0.6 Å above the host's top). The furthest move is 1.93 Å. Bonds between its remaining atoms that are broken: none. New ones: 1 Si–Cl (2.05 Å).", "r²SCAN": 5.7}, {"member": "35 eV", "note": "In r²SCAN: The Ar is reflected, and keeps 1.15 eV (3.3% of its energy). Knocked off the top: SiCl₂. Once relaxed, atoms of the slab that have moved by over 1 Å: 1 Cl (it began 1.0 Å above the host's top). The furthest move is 2.63 Å. Bonds between its remaining atoms that are broken: none. New ones: 1 Si–Cl (2.05 Å).", "r²SCAN": 3.3}, {"member": "50 eV", "note": "In r²SCAN: The Ar is reflected, and keeps 0.74 eV (1.5% of its energy). Knocked off the top: Cl and SiCl₂. Once relaxed, atoms of the slab that have moved by over 1 Å: 3 Si and 3 Cl (the deepest began 2.5 Å beneath the host's top), of which 2 took a like atom's place. The furthest move is 3.25 Å. Bonds between its remaining atoms that are broken: 3 Si–Cl and 2 Si–Si. New ones: 5 Si–Si and 4 Si–Cl (2.06 to 2.55 Å). Its own record lists a doubt.", "r²SCAN": 1.5}]}, {"quantity": "the projectile's greatest depth beneath the host's highest atom, in Å", "methods_and_checks": ["Each value is from one trajectory of a neutral atom into a slab at rest, by Born–Oppenheimer dynamics in VASP in the functional that is named. It hasn't been checked against measurements."], "members": [{"member": "15 eV", "r²SCAN": -1.57}, {"member": "25 eV", "r²SCAN": -1.32}, {"member": "35 eV", "r²SCAN": -1.15}, {"member": "50 eV", "note": "Its own record lists a doubt.", "r²SCAN": -0.95}]}, {"quantity": "the greatest kinetic energy of any of the slab's atoms, in eV", "methods_and_checks": ["Each value is from one trajectory of a neutral atom into a slab at rest, by Born–Oppenheimer dynamics in VASP in the functional that is named. It hasn't been checked against measurements."], "members": [{"member": "15 eV", "r²SCAN": 2.49}, {"member": "25 eV", "r²SCAN": 5.01}, {"member": "35 eV", "r²SCAN": 10.4}, {"member": "50 eV", "note": "Its own record lists a doubt.", "r²SCAN": 20.48}]}, {"quantity": "the potential energy at the step with the greatest force on the projectile, in eV", "methods_and_checks": ["Single points in VASP on structures from one r²SCAN trajectory for each member, counted from the slab at rest and the projectile far away. All the methods share those structures, and what an impact leaves is partly chance, so their agreement doesn't make a jump between members a trend. No such energy has been checked against a measurement."], "members": [{"member": "15 eV", "r²SCAN": 9.31, "r²SCAN+rVV10": 9.18, "PBEsol": 8.57, "RPBE": 9.7}, {"member": "25 eV", "r²SCAN": 15.33, "r²SCAN+rVV10": 15.19, "PBEsol": 14.39, "RPBE": 15.73}, {"member": "35 eV", "r²SCAN": 20.65, "r²SCAN+rVV10": 20.51, "PBEsol": 19.58, "RPBE": 21.05}, {"member": "50 eV", "note": "Its own record lists a doubt.", "r²SCAN": 27.62, "r²SCAN+rVV10": 27.49, "PBEsol": 26.42, "RPBE": 28.03}], "agreement": {"margin": 0.2, "all methods": {"on_each_member's_sign": {"agree": 4, "disagree": 0}, "on_each_pair's_order": {"agree": 6, "disagree": 0}}, "r²SCAN+rVV10 against r²SCAN": {"on_each_member's_sign": {"agree": 4, "disagree": 0}, "on_each_pair's_order": {"agree": 6, "disagree": 0}, "mean_difference": -0.135, "mean_absolute_difference_as_percent_of_the_mean_size": 0.7, "mean_absolute_difference_in_changes_between_members_as_percent_of_their_mean_size": 0.1}, "PBEsol against r²SCAN": {"on_each_member's_sign": {"agree": 4, "disagree": 0}, "on_each_pair's_order": {"agree": 6, "disagree": 0}, "mean_difference": -0.987, "mean_absolute_difference_as_percent_of_the_mean_size": 5.4, "mean_absolute_difference_in_changes_between_members_as_percent_of_their_mean_size": 2.5}, "RPBE against r²SCAN": {"on_each_member's_sign": {"agree": 4, "disagree": 0}, "on_each_pair's_order": {"agree": 6, "disagree": 0}, "mean_difference": 0.4, "mean_absolute_difference_as_percent_of_the_mean_size": 2.2, "mean_absolute_difference_in_changes_between_members_as_percent_of_their_mean_size": 0.1}}}, {"quantity": "the lasting energy of the relaxed slab and of all that left it, in eV", "methods_and_checks": ["Single points in VASP on structures from one r²SCAN trajectory for each member, counted from the slab at rest and the projectile far away. All the methods share those structures, and what an impact leaves is partly chance, so their agreement doesn't make a jump between members a trend. No such energy has been checked against a measurement. The periodic cells are small, which can change what leaves and the damage. Such cells were tested against much larger ones with Ar, on a learned potential. Where either cell lost an atom off its top, both lost as many in about 70%. The counts of broken bonds differed by 28% of their mean. Bonds are judged by distance."], "members": [{"member": "15 eV", "note": "One k-point couples the damage to its periodic images, so each method's value includes +0.03 eV, by which a shifted 2×2 mesh changes r²SCAN's on the same structures.", "r²SCAN": 2.49, "r²SCAN+rVV10": 2.85, "PBEsol": 2.56, "RPBE": 1.89}, {"member": "25 eV", "note": "One k-point couples the damage to its periodic images, so each method's value includes +0.02 eV, by which a shifted 2×2 mesh changes r²SCAN's on the same structures.", "r²SCAN": 1.65, "r²SCAN+rVV10": 1.93, "PBEsol": 1.55, "RPBE": 1.02}, {"member": "35 eV", "note": "One k-point couples the damage to its periodic images, so each method's value includes +0.02 eV, by which a shifted 2×2 mesh changes r²SCAN's on the same structures.", "r²SCAN": 1.65, "r²SCAN+rVV10": 1.92, "PBEsol": 1.55, "RPBE": 1.01}, {"member": "50 eV", "note": "One k-point couples the damage to its periodic images, so each method's value includes +0.26 eV, by which a shifted 2×2 mesh changes r²SCAN's on the same structures. Its own record lists a doubt.", "r²SCAN": 9.48, "r²SCAN+rVV10": 9.8, "PBEsol": 8.75, "RPBE": 8.2}], "agreement": {"margin": 0.3, "all methods": {"on_each_member's_sign": {"agree": 4, "disagree": 0}, "on_each_pair's_order": {"agree": 5, "disagree": 0, "too_close_to_tell": 1}}, "r²SCAN+rVV10 against r²SCAN": {"on_each_member's_sign": {"agree": 4, "disagree": 0}, "on_each_pair's_order": {"agree": 5, "disagree": 0, "too_close_to_tell": 1}, "mean_difference": 0.308, "mean_absolute_difference_as_percent_of_the_mean_size": 8.1, "mean_absolute_difference_in_changes_between_members_as_percent_of_their_mean_size": 1.3}, "PBEsol against r²SCAN": {"on_each_member's_sign": {"agree": 4, "disagree": 0}, "on_each_pair's_order": {"agree": 5, "disagree": 0, "too_close_to_tell": 1}, "mean_difference": -0.215, "mean_absolute_difference_as_percent_of_the_mean_size": 6.5, "mean_absolute_difference_in_changes_between_members_as_percent_of_their_mean_size": 9.9}, "RPBE against r²SCAN": {"on_each_member's_sign": {"agree": 4, "disagree": 0}, "on_each_pair's_order": {"agree": 5, "disagree": 0, "too_close_to_tell": 1}, "mean_difference": -0.788, "mean_absolute_difference_as_percent_of_the_mean_size": 20.6, "mean_absolute_difference_in_changes_between_members_as_percent_of_their_mean_size": 8.4}}}]}